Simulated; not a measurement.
{"series": "Pairs of a vacancy of O with a defect on a site of Zr in zircon-type ZrSiO4, at the charge -1", "what_changes": "the partner", "about": "These values are gathered from the members' own records, and the series may have further members that aren't given here. A pair of members is compared in the methods that have both. The methods disagree on it if two put it in opposite orders, each by more than any stated margin, and it's otherwise too close to tell if one is within that margin. Signs are counted likewise. A percentage is null where the mean size is within the margin. Agreement between methods doesn't show that they're right.", "quantities": [{"quantity": "the relaxation volume with the Fermi level tied to the valence band's edge, in Å³", "methods_and_checks": ["Plane-wave PAW DFT, from supercells' stresses, with each method on its own lattice. Against measurements, and as a share of their mean size, HSE06 missed the volumes of 12 dopants in Si, Ge, GaAs and diamond by 20% on average, the pressure shifts of 16 levels in Si, Ge, GaAs and InP by 19%, and the traceless dipoles of 6 defects in Si and diamond by 26%, with every clear sign right. Most of those levels' shifts are largely the band's own. No other host was checked, and so no oxide or nitride."], "members": [{"member": "La on a site of Zr", "HSE06": 12.2, "DD-r²SCAN": 12.1, "r²SCAN": 12.1}, {"member": "Y on a site of Zr", "HSE06": 4.4, "DD-r²SCAN": 4.3, "r²SCAN": 4.2}], "agreement": {"margin": 0.7, "all methods": {"on_each_member's_sign": {"agree": 2, "disagree": 0}, "on_each_pair's_order": {"agree": 1, "disagree": 0}}, "DD-r²SCAN against HSE06": {"on_each_member's_sign": {"agree": 2, "disagree": 0}, "on_each_pair's_order": {"agree": 1, "disagree": 0}, "mean_difference": -0.1, "mean_absolute_difference_as_percent_of_the_mean_size": 1.2, "mean_absolute_difference_in_changes_between_members_as_percent_of_their_mean_size": 0.0}, "r²SCAN against HSE06": {"on_each_member's_sign": {"agree": 2, "disagree": 0}, "on_each_pair's_order": {"agree": 1, "disagree": 0}, "mean_difference": -0.15, "mean_absolute_difference_as_percent_of_the_mean_size": 1.8, "mean_absolute_difference_in_changes_between_members_as_percent_of_their_mean_size": 1.3}}}]}